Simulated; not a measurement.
{"formula": "Y6CoS4", "space_group": "Cmcm", "property": "magnetic ground state among collinear orders", "method": {"name": "r²SCAN", "program": "dft", "known_error": "On metals of V to Ni other than oxides and halides in our tests, it told rightly whether a magnet has a net moment or is an antiferromagnet in 82 of 96, made strong magnets' net moments 14% too large on average, and gave moments to 13 of 22 that have no magnetic order. Its competing phases and elements may have used any of our builds. Put on one zero, their energies agreed within 0.13 meV per atom in nine of ten, but about one magnetic run in fifty ended in another state."}, "notes": ["The moments are spins alone, and a site's is that within a sphere whose radius is about 0.4 of its atom's shortest bond.", "A label such as Y4 counts that element's sites, in the structure's order.", "The polarisation is averaged over about 0.1 eV.", "Moments that are too large can reverse the polarisation's sign, as they do in iron.", "In our tests r²SCAN made most magnetic metals' net moments too large, a few by over half. A weak moment can be several times too large, and even a large one may not be real."], "caution": "Some of these results are doubtful; see the notes after them.", "structure": {"cell": {"a": 3.84, "b": 12.886, "c": 20.125}, "sites": [["Y", "4a", 0, 0, 0], ["Y", "4c", 0, 0.1719, 0.25], ["Y", "8f", 0, 0.2723, 0.5898], ["Y", "8f", 0, 0.4433, 0.1668], ["Co", "4c", 0, 0.8333, 0.25], ["S", "8f", 0, 0.0859, 0.1232], ["S", "8f", 0, 0.3598, 0.0384]], "relaxed_in": "r²SCAN", "starting_structure": "a guess, made by putting other elements into another crystal's structure, and relaxing or resizing it with learned potentials"}, "values": {"magnetic_order": "ferromagnetic", "kind_of_order_is_decided_in_this_method": false, "net_moment_μB_per_formula_unit": 1.15, "magnetisation_T": 0.054, "site_moments_μB": {"Y4": -0.06, "Co": 1.61}, "spin_polarisation_at_fermi_level_percent": 3, "list_of_orders": [{"order": "parallel spins", "energy_meV_per_magnetic_atom": 0}, {"order": "spins opposed in none of the Co–Co pairs at 3.84 Å, none at 6.72 Å and all at 10.47 Å", "energy_meV_per_magnetic_atom": 0.3}, {"order": "spins opposed in none of the Co–Co pairs at 3.84 Å, none at 6.72 Å and half at 10.47 Å", "energy_meV_per_magnetic_atom": 3.5}, {"order": "spins opposed in none of the Co–Co pairs at 3.84 Å, all at 6.72 Å and none at 10.47 Å", "energy_meV_per_magnetic_atom": 4.3}, {"order": "spins opposed in all of the Co–Co pairs at 3.84 Å, half at 6.72 Å and half at 10.47 Å", "energy_meV_per_magnetic_atom": 98}]}, "ground_state": {"method": "r²SCAN", "program": "dft", "energy_above_hull_meV_per_atom": 0}, "notes_on_the_results": {"notes": ["By their coarse meshes of k-points, the list's energies can be several meV off.", "The magnetic order is undecided, since the lowest states are too close to rank with confidence. One of them has opposed spins and no net moment, and the values are for another.", "This is the lowest state found from 13 collinear starts. The list's distances and energies, per Co, are from rougher runs with fewer k-points, on the structure relaxed from parallel spins. With the full k-points, and relaxed only where that promised a gain, the best other state lies 0.1 meV per Co higher. The list leaves out further states, from +6.7 up."]}}